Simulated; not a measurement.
{"formula": "Fr2AgAlI6", "space_group": "Fm-3m", "property": "effective masses", "method": {"name": "r²SCAN+rVV10 without spin–orbit coupling or phonons, as the bare bands' conductivity masses, averaged over each edge's carriers at 300 K", "program": "The DFT code and BoltzTraP2 26.3.1", "known_error": "In our tests against HSE06 with spin–orbit coupling, r²SCAN's mean masses were 8% off for the electrons of 12 semiconductors and 13% off for the holes of nine, which were mostly too light."}, "notes": ["The distance to the next band is the least at one k-point, among the states within 0.1 eV of the edge.", "Spin–orbit coupling on its heavy atoms can change the masses markedly.", "Spin–orbit coupling splits a degenerate valence top, and in our tests on nine cubic crystals made the holes' density-of-states mass 1.8 times lighter.", "The remaining notes are on the crystal's structure and ground state.", "Nearly all the compounds of Fr from which the hull is built are copies of like elements' compounds, so a missing competing phase is likelier than usual.", "The ground state's two gaps alone don't show whether spin–orbit coupling has inverted the bands.", "r²SCAN+rVV10 puts Cu's and Ag's filled d levels too high, so such a compound's gap is typically 1 to 2 eV too narrow, and can close.", "With spin–orbit coupling a gap in r²SCAN+rVV10 is usually too narrow, unless the bands are inverted, so it needn't be nearer the real one than the gap without."], "structure": {"cell": {"a": 11.581}, "sites": [["Fr", "8c", 0.25, 0.25, 0.25], ["Ag", "4a", 0, 0, 0], ["Al", "4b", 0.5, 0.5, 0.5], ["I", "24e", 0.2597, 0, 0]], "relaxed_in": "r²SCAN+rVV10", "starting_structure": "a guess, made by putting other elements into a known structure and scaling its cell"}, "values": {"electron_mass_mₑ": 0.16, "electron_density_of_states_mass_mₑ": 0.16, "effective_density_of_conduction_states_at_300_K_per_cm3": 1.5e+18, "conduction_bottom_at": "Γ", "distance_to_the_next_conduction_band_eV": 3.95, "hole_mass_mₑ": 1.3, "hole_density_of_states_mass_mₑ": 4.8, "effective_density_of_valence_states_at_300_K_per_cm3": 2.7e+20, "valence_top_at": "Γ", "distance_to_the_next_valence_band_eV": 0.0}, "ground_state": {"method": "r²SCAN+rVV10", "program": "dft", "energy_above_hull_meV_per_atom": 68, "magnetic_order": "none"}, "notes_on_the_results": {"notes": ["Three bands meet at the valence top, to within 5 meV."]}, "run_times": {"this_property": ["r²SCAN+rVV10 single point with band energies, 2 runs (10 atoms, 4×4×4 k-mesh): 27 s (bands at 1 k-point) and 67 s (bands at 10 k-points) on 4 vCPUs (Intel Xeon).", "r²SCAN+rVV10 single point with band energies, 5 runs (10 atoms, 4×4×4 k-mesh): from 14 s (bands at 51 k-points) to 76 s (bands at 320 k-points) on 16 vCPUs (Intel Xeon), summing to 3.9 min.", "BoltzTraP2, band interpolation and Boltzmann transport (10 atoms, 9 bands, 290 irreducible k-points): 11 s on 4 vCPUs (AMD EPYC).", "Together these used 69 vCPU-minutes."]}}